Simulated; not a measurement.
{"formula": "Ba2La3Sn4", "space_group": "P2_1/c", "property": "Bader charges", "method": {"name": "r²SCAN, with Bader's analysis of the density", "program": "our DFT code", "known_error": "In our tests on over 100 crystals, our DFT code's and VASP's mean charges of an element differed by 0.01 e in the median, and by about 0.3 e at most, in perchlorates, where our DFT code's match a calculation with all the electrons."}, "notes": ["A Bader charge is not an oxidation state: in a salt it's usually smaller, and in an alloy it also counts how the atoms share the space.", "Our own script averages the atoms' charges, and gives any maximum of the density on a bond between two like atoms of a non-metal or metalloid to those atoms.", "Electrons between the atoms, as in an electride, count as an atom's unless the density has a maximum there.", "The values leave out spin–orbit coupling.", "The remaining notes are on the crystal's structure and ground state.", "r²SCAN can give a metal moments that are too large, or that the real one lacks, and can choose the wrong order."], "caution": "The crystal's structure or ground state is in some doubt; see the notes after the results.", "values": {"mean_charges_e": {"Ba": 1.2, "La": 1.33, "Sn": -1.6}, "mean_basin_volumes_Å3": {"Ba": 31.4, "La": 27.6, "Sn": 45.7}}, "structure": {"cell": {"a": 8.856, "b": 8.996, "c": 8.617, "beta": 106.78}, "sites": [["Ba", "4e", 0.3071, 0.1773, 0.4292], ["La", "2a", 0, 0, 0], ["La", "4e", 0.2533, 0.6722, 0.2462], ["Sn", "4e", 0.0037, 0.6205, 0.8728], ["Sn", "4e", 0.4161, 0.5383, 0.6237]], "relaxed_in": "r²SCAN", "starting_structure": "a guess, made by putting other elements into another crystal's structure, and relaxing or resizing it with learned potentials"}, "ground_state": {"method": "r²SCAN", "program": "our DFT code", "energy_above_hull_meV_per_atom": 0, "magnetic_order": "ferromagnetic", "kind_of_order_is_decided_in_this_method": false}, "notes_on_the_results": {"notes": ["The remaining notes are on the crystal's structure and ground state.", "The magnetic order is undecided, since the lowest states are too close to rank with confidence."]}, "run_times": {"this_property": ["Our DFT code, r²SCAN single point with Bader charges (18 atoms, 144 k-points, spin-polarised): 2.6 min on 16 vCPUs (AMD EPYC)."]}}